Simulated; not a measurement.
{"formula": "Y2Pd12Sn7", "space_group": "P-3", "property": "Bader charges", "method": {"name": "r²SCAN, with Bader's analysis of the density", "program": "our DFT code", "known_error": "In our tests on over 100 crystals, our DFT code's and VASP's mean charges of an element differed by 0.01 e in the median, and by about 0.3 e at most, in perchlorates, where our DFT code's match a calculation with all the electrons."}, "notes": ["Sites are numbered by element in the order of the structure's list, and are given only where an element's atoms differ by 0.05 e or more.", "A Bader charge is not an oxidation state: in a salt it's usually smaller, and in an alloy it also counts how the atoms share the space.", "Our own script averages the atoms' charges, and gives any maximum of the density on a bond between two like atoms of a non-metal or metalloid to those atoms.", "Electrons between the atoms, as in an electride, count as an atom's unless the density has a maximum there.", "The values leave out spin–orbit coupling."], "values": {"mean_charges_e": {"Y": 1.73, "Pd": -0.54, "Sn": 0.43}, "charges_of_unlike_sites_e": {"Pd1": -0.66, "Pd2": -0.41, "Sn1": 0.72, "Sn2": 0.38}, "mean_basin_volumes_Å3": {"Y": 16.8, "Pd": 19.6, "Sn": 18.9}}, "structure": {"cell": {"a": 10.865, "c": 3.919}, "sites": [["Y", "2d", "1/3", "2/3", 0.2572], ["Pd", "6g", 0.0681, 0.4442, 0.7465], ["Pd", "6g", 0.1116, 0.2576, 0.2597], ["Sn", "1a", 0, 0, 0], ["Sn", "6g", 0.1166, 0.7075, 0.757]], "relaxed_in": "r²SCAN", "starting_structure": "a guess, made by putting other elements into a known structure and scaling its cell"}, "ground_state": {"method": "r²SCAN", "program": "our DFT code", "energy_above_hull_meV_per_atom": 57, "magnetic_order": "none"}, "run_times": {"this_property": ["Our DFT code, r²SCAN single point with Bader charges (21 atoms, 325 k-points): 43 s on 16 vCPUs (Intel Xeon)."]}}